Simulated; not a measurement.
{"series": "Adsorption of SiCl4 on β-Si₃N₄(0001), beyond DFT", "what_changes": "how the surface is ended", "about": "These values are gathered from the members' own records, and the series may have further members that aren't given here. A pair of members is compared in the methods that have both. The methods disagree on it if two put it in opposite orders, each by more than any stated margin, and it's otherwise too close to tell if one is within that margin. Signs are counted likewise. A percentage is null where the mean size is within the margin. Agreement between methods doesn't show that they're right.", "quantities": [{"quantity": "adsorption energy, in eV", "methods_and_checks": ["Plane-wave PAW DFT, with one adsorbate in a periodic slab's cell. A learned potential proposed the poses, r²SCAN+rVV10 relaxed the best, and the other functionals took its lowest structure, which they relaxed again on metals and left as it was elsewhere, so another form may be lower in them. Each value is for the lowest structure found in which the adsorbate stays whole, counted from the clean slab and the free adsorbate, and is negative for binding. A member that reacted in every start, or in effect in its lowest structure, is missing. Reactions weren't searched for and no barrier was calculated, so a member with no remark on a lower product may be only metastable too. Members can also differ in their cell, as each one's coverage shows, and unlike surfaces in their slab's thickness and in how fully they're ended. The methods beyond DFT are single points on r²SCAN+rVV10's structures. The RPA takes the whole slab and PBEsol's orbitals, and rSE adds renormalised single excitations. A CCSD(T)-corrected value is RPA+rSE's on the slab, or failing that r²SCAN+rVV10's, plus CCSD(T)'s difference from it on a capped cluster."], "members": [{"member": "bare β-Si₃N₄(0001)", "note": "0.7 per nm²; Si bonded to the surface's N at 1.72 Å; counted from a metastable form of the clean slab; the search also met a lower product of a reaction, at -3.32 eV in r²SCAN+rVV10; in r²SCAN+rVV10 its class is unchecked against measurements; in RPA+rSE its class is unchecked against measurements", "RPA+rSE": -2.72, "RPA": -2.51, "r²SCAN+rVV10": -2.9, "rev-vdW-DF2": -2.62, "RPBE-D3": -2.29, "HSE06-D3": -3.26, "ωB97M-V": -2.96}, {"member": "β-Si₃N₄(0001) with 6.0 Cl and 6.0 NH per nm²", "note": "0.7 per nm²; no bond to the surface; in r²SCAN+rVV10 its class is unchecked against measurements; in CCSD(T) its class is unchecked against measurements", "CCSD(T)-corrected": -0.32, "RPA+rSE": -0.31, "RPA": -0.26, "r²SCAN+rVV10": -0.31, "rev-vdW-DF2": -0.29, "RPBE-D3": -0.3, "HSE06-D3": -0.41, "ωB97M-V": -0.36}, {"member": "β-Si₃N₄(0001) with 6.0 F and 6.0 NH per nm²", "note": "0.7 per nm²; no bond to the surface; in r²SCAN+rVV10 its class is unchecked against measurements; in CCSD(T) its class is unchecked against measurements", "CCSD(T)-corrected": -0.33, "RPA+rSE": -0.35, "RPA": -0.28, "r²SCAN+rVV10": -0.39, "rev-vdW-DF2": -0.32, "RPBE-D3": -0.35, "HSE06-D3": -0.46, "ωB97M-V": -0.42}, {"member": "β-Si₃N₄(0001) with 6.0 Si–H and 6.0 NH per nm²", "note": "0.7 per nm²; no bond to the surface; in r²SCAN+rVV10 its class is unchecked against measurements; in CCSD(T) its class is unchecked against measurements", "CCSD(T)-corrected": -0.36, "RPA+rSE": -0.37, "RPA": -0.28, "r²SCAN+rVV10": -0.38, "rev-vdW-DF2": -0.35, "RPBE-D3": -0.43, "HSE06-D3": -0.53, "ωB97M-V": -0.45}, {"member": "β-Si₃N₄(0001) with 6.0 NH₂ and 6.0 NH per nm²", "note": "0.7 per nm²; Si bonded to the surface's N at 1.72 Å, hydrogen-bonded, with 1 N–H bond of the slab opened; in r²SCAN+rVV10 its class is unchecked against measurements; in CCSD(T) its class is unchecked against measurements", "CCSD(T)-corrected": -0.48, "RPA+rSE": -0.53, "RPA": -0.31, "r²SCAN+rVV10": -0.6, "rev-vdW-DF2": -0.52, "RPBE-D3": -0.49, "HSE06-D3": -0.82, "ωB97M-V": -0.63}, {"member": "β-Si₃N₄(0001) with 6.0 OH and 6.0 NH per nm²", "note": "0.7 per nm²; no bond to the surface; counted from a metastable form of the clean slab; in r²SCAN+rVV10 its class is unchecked against measurements; in CCSD(T) its class is unchecked against measurements", "CCSD(T)-corrected": -0.36, "RPA+rSE": -0.38, "RPA": -0.3, "r²SCAN+rVV10": -0.41, "rev-vdW-DF2": -0.34, "RPBE-D3": -0.37, "HSE06-D3": -0.48, "ωB97M-V": -0.45}], "agreement": {"margin": 0.05, "all methods": {"on_each_member's_sign": {"agree": 6, "disagree": 0}, "on_each_pair's_order": {"agree": 5, "disagree": 0, "too_close_to_tell": 10}}, "RPA against RPA+rSE": {"on_each_member's_sign": {"agree": 6, "disagree": 0}, "on_each_pair's_order": {"agree": 5, "disagree": 0, "too_close_to_tell": 10}, "mean_difference": 0.12, "mean_absolute_difference_as_percent_of_the_mean_size": 15.5, "mean_absolute_difference_in_changes_between_members_as_percent_of_their_mean_size": 10.2}, "r²SCAN+rVV10 against RPA+rSE": {"on_each_member's_sign": {"agree": 6, "disagree": 0}, "on_each_pair's_order": {"agree": 11, "disagree": 0, "too_close_to_tell": 4}, "mean_difference": -0.055, "mean_absolute_difference_as_percent_of_the_mean_size": 7.1, "mean_absolute_difference_in_changes_between_members_as_percent_of_their_mean_size": 8.7}, "rev-vdW-DF2 against RPA+rSE": {"on_each_member's_sign": {"agree": 6, "disagree": 0}, "on_each_pair's_order": {"agree": 10, "disagree": 0, "too_close_to_tell": 5}, "mean_difference": 0.0367, "mean_absolute_difference_as_percent_of_the_mean_size": 4.7, "mean_absolute_difference_in_changes_between_members_as_percent_of_their_mean_size": 4.1}, "RPBE-D3 against RPA+rSE": {"on_each_member's_sign": {"agree": 6, "disagree": 0}, "on_each_pair's_order": {"agree": 11, "disagree": 0, "too_close_to_tell": 4}, "mean_difference": 0.0717, "mean_absolute_difference_as_percent_of_the_mean_size": 11.8, "mean_absolute_difference_in_changes_between_members_as_percent_of_their_mean_size": 20.4}, "HSE06-D3 against RPA+rSE": {"on_each_member's_sign": {"agree": 6, "disagree": 0}, "on_each_pair's_order": {"agree": 11, "disagree": 0, "too_close_to_tell": 4}, "mean_difference": -0.217, "mean_absolute_difference_as_percent_of_the_mean_size": 27.9, "mean_absolute_difference_in_changes_between_members_as_percent_of_their_mean_size": 22.4}, "ωB97M-V against RPA+rSE": {"on_each_member's_sign": {"agree": 6, "disagree": 0}, "on_each_pair's_order": {"agree": 11, "disagree": 0, "too_close_to_tell": 4}, "mean_difference": -0.102, "mean_absolute_difference_as_percent_of_the_mean_size": 13.1, "mean_absolute_difference_in_changes_between_members_as_percent_of_their_mean_size": 8.3}, "CCSD(T)-corrected against RPA+rSE": {"on_each_member's_sign": {"agree": 5, "disagree": 0}, "on_each_pair's_order": {"agree": 4, "disagree": 0, "too_close_to_tell": 6}, "mean_difference": 0.018, "mean_absolute_difference_as_percent_of_the_mean_size": 5.7, "mean_absolute_difference_in_changes_between_members_as_percent_of_their_mean_size": 27.7}}}]}